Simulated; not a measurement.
{"solid": "Nb7P4", "about": "A crystal that was tested as a rival to conductors in their atomic layer deposition. It may be unstable, or no solid at these temperatures. It was relaxed from a database's structure, with no shaking. No other forms were searched, so this needn't be the lowest or the usual one.", "method": "Plane-wave PAW DFT, with no Hubbard U or spin–orbit coupling. rev-vdW-DF2 made the structures, and the other functionals are single points on those. Each energy had a search for lower electronic states, and is extrapolated to no smearing. optB88-vdW is close kin to rev-vdW-DF2, so their agreement shows little, and RPBE has no dispersion, which leaves layered and molecular crystals strained or unbound. Every functional's thermal terms come from rev-vdW-DF2's harmonic phonons (by phonopy), at a fixed volume, with no electronic, magnetic or configurational entropy. Melting, sublimation and other changes of phase are ignored.", "lab_check": "This sort of solid hasn't been checked against measurements here.", "formation_in_eV_an_atom": {"from": "solid Nb and black phosphorus", "static_energy": {"rev-vdW-DF2": -0.9, "r²SCAN+rVV10": -0.993, "optB88-vdW": -0.852, "RPBE": -0.887}, "agreement_on_that": "The methods agree on the sign, and range over 0.14 eV an atom, or 16% of their mean.", "enthalpy_at_298_K": {"rev-vdW-DF2": -0.897, "r²SCAN+rVV10": -0.991, "optB88-vdW": -0.849, "RPBE": -0.885}, "free_energy_at_200_°C": {"rev-vdW-DF2": -0.869, "r²SCAN+rVV10": -0.962, "optB88-vdW": -0.821, "RPBE": -0.857}, "free_energy_at_300_°C": {"rev-vdW-DF2": -0.863, "r²SCAN+rVV10": -0.956, "optB88-vdW": -0.815, "RPBE": -0.85}, "free_energy_at_400_°C": {"rev-vdW-DF2": -0.857, "r²SCAN+rVV10": -0.95, "optB88-vdW": -0.809, "RPBE": -0.844}}, "in_rev-vdW-DF2": {"space_group": "C2/m (12)", "volume_in_Å³_an_atom": 15.74, "shortest_distances_in_Å": {"Nb–Nb": 2.855, "Nb–P": 2.453}, "structure": {"cell": {"a_Å": 3.44, "b_Å": 7.697, "c_Å": 13.88, "alpha": 104.428, "beta": 90.0, "gamma": 102.914}, "fractional_positions": "Nb 0.6625 0.3250 0.9723; Nb 0.3375 0.6750 0.0277; Nb 0.9967 0.9934 0.3349; Nb 0.0033 0.0066 0.6651; Nb 0.8246 0.6493 0.4589; Nb 0.1754 0.3507 0.5411; Nb 0.2100 0.4200 0.8002; Nb 0.7900 0.5800 0.1998; Nb 0.1949 0.3899 0.3119; Nb 0.8051 0.6101 0.6881; Nb 0.4318 0.8635 0.8274; Nb 0.5682 0.1365 0.1726; Nb 0.5000 0.0000 0.5000; Nb 0.0000 0.0000 0.0000; P 0.0642 0.1284 0.8493; P 0.9358 0.8716 0.1507; P 0.3695 0.7391 0.3354; P 0.6305 0.2609 0.6646; P 0.3735 0.7471 0.6013; P 0.6265 0.2529 0.3987; P 0.1736 0.3472 0.1121; P 0.8264 0.6528 0.8879"}, "phonons": {"atoms_in_the_supercell": 66, "highest_in_cm⁻¹_with_no_LO–TO_splitting": 440, "zero_point_energy_in_eV_an_atom": 0.043, "entropy_at_298_K_in_J/K_a_mole_of_formula_units": 285.2}}, "run_times": ["rev-vdW-DF2 relaxation of a crystal (22 atoms): 32 s on 16 vCPUs (AMD EPYC).", "rev-vdW-DF2 single point, with a search for lower electronic states (22 atoms): 70 s on 16 vCPUs (AMD EPYC).", "r²SCAN+rVV10 single point, with a search for lower electronic states (22 atoms): 114 s on 16 vCPUs (AMD EPYC).", "optB88-vdW single point, with a search for lower electronic states (22 atoms): 62 s on 16 vCPUs (AMD EPYC).", "RPBE single point, with a search for lower electronic states (22 atoms): 60 s on 16 vCPUs (AMD EPYC).", "rev-vdW-DF2 forces for phonopy's finite displacements, in the DFT code (66 atoms): 763 s on 16 vCPUs (AMD EPYC)."]}